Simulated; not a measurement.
{"property": "nucleation of a metal on a surface: a small cluster", "metal": "Bi", "atoms": 3, "substrate": "bare C54-TiSi₂(001)", "series": ["Bi clusters on bare C54-TiSi₂(001), by the number of atoms", "Clusters of 3 atoms on bare C54-TiSi₂(001), by the metal", "Clusters of 3 Bi atoms, by the substrate"], "slab": "The slab was cut from the bulk crystal, with 4 atomic layers. The lowest 2 are held at the bulk's places. Its cell has 96 atoms. This four-layer slab takes a slight (2×1) distortion, which is calculated and not a measured one. This clean face is only metastable. ", "method": "Plane-wave PAW DFT, with a dipole correction, a 3×3 k-mesh and 0.15 eV of Gaussian smearing, from which the energies are extrapolated to none. r²SCAN+rVV10 (cutoff 450 eV) chose the structures. RPBE (420 eV) and PBEsol (420 eV) relaxed those again wherever they give a value, with no wider search. All are on r²SCAN+rVV10's lattice. In the DFT code each final energy had a search for lower electronic states with collinear spins, which doesn't try every magnetic order. There is no spin–orbit, zero-point or thermal term, and no vibrations were calculated. The free atom is in each method's lowest state, which needn't be the real atom's.", "search": "The learned potentials PET-MAD-S v1.6.0 and PET-OMat-S v1.0.0 (with D3) and a third one relaxed 530 random, grown and altered starts, and any that split or came within 4.3 Å of its periodic image was dropped. r²SCAN+rVV10 at 450 eV on a 2×2 k-mesh shifted off Γ began to relax 8 of their low structures, and went on with 3, of which 1 had the full settings. A potential also chose some of the relaxations' steps, but every structure here ends on DFT's own forces (at most 0.06 eV/Å, or 0.08 in the other relaxed methods).", "definitions": "On the learned potentials most of this metal's clusters break bonds of this surface, so flat and heaped ones aren't compared. The energies are of the lowest structure that was met by relaxing clusters onto the surface, and include any reaction, so the binding against free atoms is only a lower bound. A positive binding is a gain.", "known_errors": "This method missed our own marks against measurements. In r²SCAN+rVV10, dimers' binding on metals had a median error of 47% (0.09 eV; always guessing the measured median gives 34%), too strong in 6 of 14, with the right sign in 10 of 11 changes over 0.1 eV. Lone atoms' binding, nearly all on metals, had a median error of 26% (0.53 eV; always guessing the measured median gives 15%), too strong in 21 of 26, with the right sign in 48 of 62 changes over 0.1 eV. Whether the flat cluster of six is the lower gave the observed wetting in 50 of 59 pairs, and wrongly said 'wets' in 9 and 'does not wet' in 0, while guessing that metals alone are wetted gets 50. No nitride, silica or passivated face was among these. A search of twice the effort from another seed, on 5 random pairs of this sort, ended over 0.1 eV lower for 3 of 10 structures and as much higher for 1 (by at most 0.6 eV, or 4% of that one's binding against free atoms).", "doubts": ["Some of these results are doubtful; see the notes after them."], "energies_eV": {"binding per atom, against lone adatoms": {"r²SCAN+rVV10": -0.31, "RPBE": -0.23, "PBEsol": -0.22}, "binding per atom, against free atoms": {"r²SCAN+rVV10": 3.35, "RPBE": 2.77, "PBEsol": 3.72}}, "agreement_on_the_sign": {"binding per atom, against lone adatoms": "all 3 methods agree"}, "structures_in_r²SCAN+rVV10": {"surface_cell_ang": [[12.55, 0.0], [-1.76, 12.49]], "lowest": {"shape": "a line", "distances_between_neighbours_ang": [3.22, 3.48], "each_atom's_nearest_in_the_slab_ang": ["Si 2.66, Si 2.67", "Si 2.68, Si 2.71, Ti 3.06", "Si 2.73, Ti 2.96, Si 2.97"], "heights_over_the_clean_slab's_highest_atom_but_H_ang": [2.07, 2.02, 2.37], "slab_bonds_parted": {"Si–Si": 1}, "largest_move_of_a_slab_atom_but_H_ang": 0.53, "bader_charge_e": -0.77, "atoms'_Hirshfeld_moments_muB": [0.0, 0.0, 0.0], "moment_of_the_cell_muB": 0.0, "work_function_eV": 3.9, "binding_within_the_cluster_lifted_off_and_frozen_eV": 2.11, "binding_of_that_frozen_cluster_to_the_slab_eV": 7.95, "distance_to_its_periodic_image_ang": 8.3, "atoms_from_its_middle_ang": ["Bi -1.73 -2.86 -0.08", "Bi 1.36 2.95 -0.13", "Bi 0.37 -0.10 0.22"], "nearest_slab_atoms_ang": ["Si -0.11 -3.02 -2.18", "Si -3.38 -2.41 -2.13", "Si 2.81 3.83 -2.21", "Si 0.17 1.64 -2.19", "Si 1.45 -1.03 -2.11", "Ti -1.36 -0.46 -2.15", "Ti -0.47 4.27 -2.21", "Ti -2.23 -5.10 -2.22", "Ti 3.13 1.18 -2.18"]}}, "lone_adatom": {"binding_against_the_free_atom_eV": {"r²SCAN+rVV10": 3.66, "RPBE": 3.0, "PBEsol": 3.94}, "in_r²SCAN+rVV10": {"each_atom's_nearest_in_the_slab_ang": ["Si 2.64, Si 2.64"], "heights_over_the_clean_slab's_highest_atom_but_H_ang": [2.05], "largest_move_of_a_slab_atom_but_H_ang": 0.32, "bader_charge_e": -0.35, "atoms'_Hirshfeld_moments_muB": [0.0], "moment_of_the_cell_muB": 0.0, "work_function_eV": 3.87}}, "free_atom's_unpaired_electrons": {"r²SCAN+rVV10": 3.0, "RPBE": 3.0, "PBEsol": 3.0}, "clean_slab_in_r²SCAN+rVV10": {"work_function_eV": 3.84}, "other_runs": "Those of the lone adatom, the clean slab and the other references are in this pair's record of two atoms, and each smaller cluster's in its own.", "notes_on_the_results": {"doubts": ["On the learned potentials, bonds of the slab parted under 97% of the clusters of four that were let down on it. Such structures are many, so a lower one may well have been missed, for the lone adatom too."]}, "run_times": ["relaxations with a learned potential, and not DFT, 2 runs (99 atoms): 10 to 17 s each on one shared H100.", "search for a cluster's structures on the learned potential PET-MAD-S v1.6.0 (99 atoms): 753 s on 8 vCPUs (AMD EPYC).", "search for a cluster's structures on the learned potential PET-OMat-S v1.0.0 (99 atoms): 441 s on 8 vCPUs (AMD EPYC).", "r²SCAN+rVV10 points of a first look at a cluster, in the DFT code, 5 runs (99 atoms): 10 to 12 s each on one H100.", "r²SCAN+rVV10 points of a first look at a cluster (first steps chosen on PET-MAD-S v1.6.0, corrected to them), in the DFT code (99 atoms): 33 s on one H100.", "r²SCAN+rVV10 points of a first look at a cluster (first steps chosen on PET-OMat-S v1.0.0, corrected to them), in the DFT code, 2 runs (99 atoms): 17 s each on one H100.", "r²SCAN+rVV10 points that relax a cluster, with the search for lower states (first steps chosen on PET-OMat-S v1.0.0, corrected to them), in the DFT code (99 atoms): 58 s on one H100.", "RPBE points that relax a cluster, with the search for lower states (first steps chosen on PET-OMat-S v1.0.0, corrected to them), in the DFT code (99 atoms): 31 s on one H100.", "PBEsol points that relax a cluster, with the search for lower states (first steps chosen on PET-OMat-S v1.0.0, corrected to them), in the DFT code (99 atoms): 30 s on one H100.", "r²SCAN+rVV10 single points of a cluster lifted off its slab, with the search for lower states, in the DFT code (3 atoms): 12 s on one H100."]}